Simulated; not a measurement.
{"what": "One Ar atom of 50 eV hits β-Si₃N₄(0001) with 6.0 NH₂ and 6.0 NH per nm², after 6.0 exchanges per nm² of NH₂ for Cl, along the normal, as an ion from a plasma would", "aimed_at": "point 1 of an evenly scattered sequence", "series": "Other records change one of the energy, the projectile, the angle, the aim and the surface.", "method": "Born–Oppenheimer dynamics on r²SCAN forces from plane-wave PAW DFT in VASP, at a cutoff of 400 eV, with the PAW files Si_GW, N_GW_new, H_GW, Cl_h and Ar_GW, the Γ point, Gaussian smearing of 0.08 eV and no dipole correction. Our script moved the atoms by velocity Verlet, with a varying time step. The slab was relaxed in r²SCAN, to forces of 0.04 eV/Å, and starts at rest, with no thermal or zero-point motion. The Ar arrives as a neutral atom with 50 eV far from the surface, and stands for an ion that has been neutralised on its way in. The atoms at the slab's back are on weak springs, with friction and a mass of at least 16 daltons, so that they take up the shock as a deep solid would. Atoms over 4.9 Å to the side of the first contact have a weaker friction, which takes up what would have spread sideways, unless the projectile has touched them or they're off their sites. Spin-polarised states are tried as atoms come loose. They're also tried every 70 steps while a bond is broken. From 63 fs on, up to 32 more trials come every four steps while a recoil of B, C, N, O, S, Se, Mo or W that has been torn from its bonds has no moment, or has come back with a high spin (when a lower one is tried), and up to 20 of them every ten steps while a bond is broken and there's no spin. A torn recoil counts as loose. If a trial's state is lower, and the atom or group that gains the moment is loose, that gets the difference back as motion, having been pulled back by too high a state. Otherwise the difference is lost. Whatever comes clear of the slab is taken out of the cell, and its energy is corrected for the rest of its way by calculating it and the slab apart. The run ends 60 fs after the last atom had 1 eV or was on its way out, or at a limit of time or steps. It goes on for up to 510 fs after the hardest collision while a halogen, or a projectile heavier than He, is driven in and most of the energy is potential, since it may then rebound. If a bond has changed, an atom other than H is over 2 Å from its place, or the slab has gained or lost an atom, it's then relaxed with its back held, which is a sudden quench.", "surface": "The slab was cut from the bulk crystal, with five atomic planes. Its lowest layers are held at the bulk's places, and their cut bonds are capped with H. Its top was annealed with the learned potential PET-MAD-S 1.6, and r²SCAN+rVV10 then chose among several forms. The crystal's own narrow channels run straight through the slab, to its held back. The modified layer is the lowest of 15,100 structures that a search on learned potentials tried, of which r²SCAN+rVV10 in our DFT code relaxed and ranked the best. It needn't be the form that a plasma leaves. The cell is Si₄₅Cl₉N₆₀H₂₇, over 150 Å², and 8.8 Å thick. Here only 60 atoms count as its back, and the rest are free. Before the impact, as judged by distance, 9 of the cell's 9 Cl atoms are already bonded to the host (as 9 SiCl).", "known_errors": "This is one trajectory, and no yield or mean. The first collision changes smoothly with the aim and the energy, but what leaves and what damage stays can change wholly with a shift of a few tenths of an Å, as a real surface's vibrations would bring. The surface is undamaged, where one under a plasma is soon disordered. The electrons stay in their ground state, so an ion's neutralisation energy and any heating of the electrons are left out. Along the part of its path that lies no more than 1 Å outside the slab, Lindhard and Scharff's formula puts the projectile's loss to them at 2.7 eV (5% of its energy), which is only a rough guide for so slow an atom, and ignores the slab's gap, which should lessen it. The usual cells' sizes and frictions were tested with the learned potential NEP89 and a ZBL repulsion, on 780 impacts of Ar at 25 to 75 eV on 13 surfaces, against cells of about 800 to 1,500 atoms, which for the amorphous ones were wider but no deeper. The projectile's fate was the same in 97%, and the energy that it kept differed by a mean 0.4% of the impact's. Where either cell lost an atom off its top, both lost as many in about 70%. The counts of broken bonds differed by 28% of their mean. This sort of impact hasn't been checked against measurements.", "doubts": ["Some of these results are doubtful; see the notes after them."], "depths": "Depths count down from the host's top, which is the highest atom of its own elements in the slab at rest, outside any loose molecule, and are negative above that. Bonds are judged by distance.", "first_atoms_near_the_line_of_flight_in_r²SCAN": [{"atom": "H", "depth_Å": -0.72, "off_the_line_by_Å": 0.08, "bonded_to": "1 N", "its_shortest_bond_Å": 1.02, "Bader_charge_e": 0.52}, {"atom": "N", "depth_Å": 0.14, "off_the_line_by_Å": 0.49, "bonded_to": "2 Si and 1 H", "its_shortest_bond_Å": 1.02, "Bader_charge_e": -2.04}, {"atom": "Si", "depth_Å": 1.51, "off_the_line_by_Å": 0.69, "bonded_to": "4 N", "its_shortest_bond_Å": 1.7, "Bader_charge_e": 3.09}, {"atom": "N", "depth_Å": 1.41, "off_the_line_by_Å": 2.0, "bonded_to": "3 Si", "its_shortest_bond_Å": 1.73, "Bader_charge_e": -2.31}], "outcome_in_r²SCAN": "The Ar is reflected, and keeps 4.40 eV (8.8% of its energy). Knocked off the top: H. Once relaxed, atoms of the slab that have moved by over 1 Å: 1 N (it began 0.1 Å beneath the host's top). The furthest move is 2.23 Å. Bonds between its remaining atoms that are broken: 1 Si–N. New ones: 2 Si–N and 1 N–N (1.61 to 1.92 Å).", "the_trajectory_in_r²SCAN": {"fs": 266, "steps": 400, "the_projectile's_greatest_depth_Å": 1.09, "its_closest_approaches_Å": {"Cl": 2.21, "H": 1.27, "N": 1.6, "Si": 1.97}, "falls_to_a_lower_electronic_state": ["0.49 eV at 43 fs, of which 0.30 went back into motion"], "what_came_clear": [{"what": "H", "through": "the top", "clear_after_fs": 49, "from_depths_Å": [-0.7], "kinetic_energy_far_away_eV": 4.34, "degrees_from_the_normal": 8, "cost_of_the_rest_of_its_way_when_taken_out_eV": 0.11}, {"what": "Ar", "through": "the top", "clear_after_fs": 241, "kinetic_energy_far_away_eV": 4.4, "degrees_from_the_normal": 6, "turned_by_degrees": 174, "cost_of_the_rest_of_its_way_when_taken_out_eV": 0.02}], "greatest_kinetic_energy_of_one_of_the_slab's_atoms_eV": {"Si": {"in_the_trajectory": 2.49, "from_a_head-on_collision_of_two_free_atoms": 48.48}, "N": {"in_the_trajectory": 12.28, "from_a_head-on_collision_of_two_free_atoms": 38.44}, "H": {"in_the_trajectory": 4.69, "from_a_head-on_collision_of_two_free_atoms": 4.8}, "Cl": {"in_the_trajectory": 1.42, "from_a_head-on_collision_of_two_free_atoms": 49.82}}, "where_the_energy_is_at_the_end_eV": {"the_motion_of_all_that_left": 8.75, "the_motion_of_all_that_stayed": 6.3, "potential_energy": 18.5, "taken_up_by_friction": 16.75, "lost_in_changes_of_electronic_state": 0.2, "lost_by_the_total's_error": -0.5}, "some_steps": {"columns": ["fs", "the projectile's depth, Å", "its kinetic energy, eV", "its nearest atom, Å", "the slab's kinetic energy, eV", "the potential energy, eV"], "rows": [[0.8, -4.6, 50.02, "Cl 3.68", 0.0, -0.02], [5.0, -3.95, 49.95, "Cl 3.20", 0.0, 0.04], [9.2, -3.3, 49.55, "H 2.58", 0.0, 0.45], [13.4, -2.66, 48.24, "H 1.95", 0.02, 1.73], [17.6, -2.02, 44.36, "H 1.40", 0.33, 5.3], [22.1, -1.4, 32.8, "H 1.39", 5.22, 11.97], [27.2, -0.84, 20.37, "N 1.61", 11.28, 18.33], [27.7, -0.79, 19.25, "N 1.62", 11.97, 18.76], [59.5, 0.95, 1.07, "Si 2.09", 11.48, 31.5], [132.9, -0.12, 2.66, "Si 2.28", 11.41, 23.33], [194.6, -2.38, 3.71, "Cl 2.47", 7.93, 21.31], [236.0, -4.23, 4.42, "Cl 3.88", 8.08, 18.15]]}}, "the_hardest_collision": {"about": "The step with the greatest force on the projectile, before anything had left. Its potential energy counts from the slab at rest and the projectile far away, and is a single point in each method on r²SCAN's structures.", "fs": 27.2, "depth_Å": -0.84, "nearest_atom": "N", "distance_Å": 1.61, "r²SCAN_force_eV_per_Å": 25.3, "the_projectile's_kinetic_energy_eV": 20.37, "potential_energy_eV": {"r²SCAN": 18.33, "r²SCAN+rVV10": 18.11, "PBEsol": 17.19, "RPBE": 18.73}, "the_methods'_spread": "1.54 eV, which is 3% of the impact's energy"}, "afterwards": {"about": "The slab was relaxed in r²SCAN to forces of 0.07 eV/Å, which can leave a few tenths of an eV of strain. The lasting energy is that of this slab, and of each atom or group that was taken out, relaxed and at rest, over the untouched slab's and the free projectile's. The other methods' are single points on r²SCAN's structures.", "lasting_energy_eV (negative is downhill)": {"r²SCAN": 10.26, "r²SCAN+rVV10": 10.28, "PBEsol": 9.69, "RPBE": 9.32}, "methods_on_its_sign": "they agree", "starting_places_with_no_like_atom_within_1_Å": "1 N and 1 H", "net_moment_before_and_after_μB": [0.0, 1.0], "the_furthest_moves_of_over_1_Å": ["N from -0.46 -0.18 -0.14 to -2.57 -0.77 -0.54"]}, "starting_structure": {"about": "36 atoms at and beneath the first contact, relaxed in r²SCAN. All places are in Cartesian Å, with x and y from the aim, and z from the host's top. The line of flight crosses x = y = 0 at z = 3.73.", "cell": [[-6.579, 11.395, 0.0], [-6.579, -11.395, 0.0], [0.0, 0.0, 22.8]], "r²SCAN_gap_on_these_k-points_eV": 4.8, "atoms": ["Cl -0.55 2.24 1.73", "Cl 1.79 -1.81 1.73", "Cl -2.45 -1.56 1.73", "H 0.00 0.08 0.72", "H 3.38 -0.26 0.72", "H 1.99 2.84 0.72", "H -4.59 -0.95 0.72", "H -3.20 3.54 0.72", "N -0.41 -2.91 0.00", "N -0.41 4.69 0.00", "Si -1.44 -1.55 -0.07", "Si 1.29 -2.69 -0.07", "Si -1.06 3.11 -0.07", "Si -1.06 -4.49 -0.07", "N -0.46 -0.18 -0.14", "N 3.84 -0.52 -0.14", "N 1.98 3.37 -0.14", "N -2.74 3.28 -0.14", "N -4.60 -0.43 -0.14", "N 1.98 -4.22 -0.14", "N 1.79 0.89 -1.41", "Si 0.07 0.69 -1.51", "Si 2.82 -0.50 -1.51", "Si 2.47 2.48 -1.51", "Si -4.11 -1.32 -1.51", "N -0.62 2.27 -1.52", "N 1.79 -1.88 -1.52", "N -2.39 -1.52 -1.52", "N -0.41 -2.91 -2.96", "N -0.42 -0.12 -2.97", "Si -1.44 -1.52 -2.97", "Si 1.31 -2.70 -2.97", "Si -1.09 3.10 -2.97", "N 3.77 -0.52 -2.97", "Si 0.07 0.68 -4.42", "N 1.79 0.89 -4.42"]}, "notes_on_the_results": {"doubts": ["The run reached its limit of steps at 266 fs, so more might yet have happened."]}, "run_times": ["r²SCAN relaxation in VASP (141 atoms): 453 s on 32 vCPUs (AMD EPYC).", "single points of a free atom or molecule in VASP, in several spin states (r²SCAN), 2 runs (1 atoms): 30 to 32 s each on 16 vCPUs (AMD EPYC).", "a leg of a r²SCAN trajectory in VASP, 7 runs (142 atoms): 2,063 to 7,751 s each on 32 vCPUs (AMD EPYC, Intel Xeon).", "single points in VASP (r²SCAN, r²SCAN+rVV10, PBEsol, RPBE), 3 runs (140 to 142 atoms): 238 to 402 s each on 32 vCPUs (AMD EPYC, Intel Xeon).", "single points of a free atom or molecule in VASP, in several spin states (r²SCAN, r²SCAN+rVV10, PBEsol, RPBE), 2 runs (1 atoms): 54 to 65 s each on 16 vCPUs (AMD EPYC).", "r²SCAN relaxation in VASP, after an impact (140 atoms): 3,606 s on 32 vCPUs (Intel Xeon).", "r²SCAN single point in VASP, with Bader's charges by critic2 (141 atoms): 239 s on 32 vCPUs (AMD EPYC)."]}